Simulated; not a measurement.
{"property": "ideal shear strength", "host": "MgAl2O4", "host_structure": "spinel", "load": "shear on (1 1 1) along [-1 -1 2]", "series": ["Ideal strengths of spinel MgAl2O4", "The ideal strength of spinel crystals in shear on (1 1 1) along [-1 -1 2]"], "definition": "The crystal's (1 1 1) planes, whose normal is z, are sheared evenly towards [-1 -1 2], which is x, with its atoms and the other five stresses relaxed. The ideal strength is the first peak of the true stress against the engineering strain, along a path that keeps the cell's periodicity and the symmetry that the load leaves. It is an upper bound for a crystal with no defects, and real ones usually fail far below it.", "method": "r²SCAN, PBEsol and RPBE each relaxed the crystal and followed its own path, in VASP 6.6.1 (a patched build), in a cell of 14 atoms with 128 k-points and Gaussian smearing of 0.07 eV. All values are from plane waves to 600 eV and the PAW datasets Mg, Al and O_GW_new. Stresses were corrected for the basis's Pulay stress. An optimiser of ours relaxed whatever the load's symmetry leaves free, until what was left should change the stress by about 1% or 0.02 GPa, though a point, even the peak, can be some 6% high where the crystal is about to give way. The highest point was then nudged, within that symmetry, and relaxed again more tightly. A fall of under 2% or 0.03 GPa isn't counted as a peak. The peak is the highest calculated point, so its strain can be off by half a step, and its stress can be about 2% low. HSE06 is a single point at r²SCAN's peak, on 27 k-points. Its stress is the slope of its energy along that path, with r²SCAN's change to the finer mesh added, so it only estimates its own peak. The runs had no spin. r²SCAN's path was tested near its highest stress, and further back if it was unstable there. The test took the phonons by finite displacements (Phonopy), at the 2 wavevectors of a supercell of 28 atoms with 30 k-points, and long waves in every direction from the elastic constants under that stress. It misses instabilities at other wavevectors, and any that has healed by that strain. Wavevectors are in the conventional cell's reciprocal vectors. A long wave's stiffness isn't given where a phonon at Γ is imaginary. Gaps are those on the k-mesh. There is no spin–orbit coupling, zero-point motion or temperature.", "known_errors": "On the cases calculated so far, the main method missed its check against published measurements, most of them taken from abstracts or at second hand: a crystal's lowest limit in shear differed from the stress at an indenter's first pop-in by 38% (1.9 GPa) at the median of 22 crystals, and was the higher in 12, and the order was right in 83% of the pairs whose measurements differ by over 30%. In a sample of cases, a finer k-mesh with less smearing moved most peaks by under 1%, but several metals' by up to 7%. Where a curve pauses, the mesh can also decide whether that pause counts as the first peak, and so change the value severalfold. Single points in a second code, our DFT code, on the same structures gave most peak stresses within 2%, and all over 1 GPa within 6%. Where PBEsol's peak was estimated in the same way as HSE06's, as a test, it missed that functional's own by 1% at the median, but by over 10% in a few cases.", "peak_stress_GPa": {"r2SCAN": 20.8, "PBEsol": 19.4, "RPBE": 17.1, "HSE06": 20.5}, "agreement": "The methods span 3.7 GPa, or 19% of their mean size.", "strain_at_the_peak_percent": {"r2SCAN": 28.0, "PBEsol": 29.4, "RPBE": 31.5}, "how_the_path_ends": {"r2SCAN, PBEsol and RPBE": "The stress passes through a smooth peak."}, "earlier_instability": "In r²SCAN the path becomes unstable at about 22.5% strain and 18.9 GPa, which is 91% of its highest stress, by a long elastic wave that runs along about (-0.4, 0, 0.9) in x, y and z and moves the atoms along (0, 1, 0), or else by a phonon at Γ, which is imaginary in the same test. Beyond that the crystal would leave this path. It may fail there, or turn into a less symmetric form that carries more, which wasn't followed.", "peak_stress_over_modulus_under_this_load_r2SCAN": 0.266, "unstrained_crystal": {"space_group": "Fd-3m (227)", "conventional_cell_to_which_the_indices_refer": {"r2SCAN": {"a_ang": 8.077}, "PBEsol": {"a_ang": 8.107}, "RPBE": {"a_ang": 8.226}}, "modulus_under_this_load_from_the_elastic_constants_r2SCAN_GPa": 78, "the_same_from_a_parabola_through_the_path's_first_three_points_r2SCAN_GPa": 78, "structure_r2SCAN": {"cell_ang": [[1.649, -2.856, 4.663], [1.649, 2.856, 4.663], [-3.297, 0.0, 4.663]], "atoms_ang": ["Mg 0.000 0.000 0.000", "Mg 0.000 0.000 3.497", "Al 0.000 0.000 8.744", "Al 1.649 0.000 6.412", "Al -0.824 -1.428 6.412", "Al -0.824 1.428 6.412", "O 0.000 0.000 5.436", "O -1.470 0.000 7.515", "O 0.735 1.273 7.515", "O 0.735 -1.273 7.515", "O 1.470 0.000 9.973", "O 0.000 0.000 12.052", "O -0.735 -1.273 9.973", "O -0.735 1.273 9.973"]}}, "path_r2SCAN": {"columns": ["strain_percent", "stress_GPa", "energy_meV_per_atom", "volume_change_percent", "strain_along_z_percent", "the_Al–O_bond_that_stretches_most_ang", "gap_eV"], "rows": ["0.0 | 0.0 | 0.0 | 0.0 | 0.0 | 1.916 | 6.23", "1.4 | 1.13 | 0.5 | 0.0 | 0.0 | 1.925 | 6.21", "3.5 | 2.91 | 2.9 | 0.0 | 0.0 | 1.938 | 6.17", "7.0 | 6.06 | 12.0 | 0.0 | 0.1 | 1.965 | 6.09", "10.5 | 9.36 | 27.7 | 0.0 | 0.3 | 1.996 | 5.98", "14.0 | 12.6 | 50.0 | 0.0 | 0.6 | 2.034 | 5.84", "17.5 | 15.6 | 78.7 | 0.2 | 1.0 | 2.08 | 5.69", "21.0 | 18.1 | 113.0 | 0.4 | 1.5 | 2.137 | 5.52", "24.5 | 19.9 | 151.6 | 0.8 | 2.2 | 2.204 | 5.37", "28.0 | 20.8 | 193.0 | 1.1 | 3.0 | 2.288 | 5.24", "31.5 | 20.7 | 235.0 | 1.5 | 3.8 | 2.388 | 5.12", "35.0 | 19.0 | 275.8 | 1.7 | 4.6 | 2.513 | 4.95"]}, "tests_of_stability_r2SCAN": {"columns": ["strain_percent", "lowest_phonon", "stiffness_of_the_softest_long_wave_GPa"], "rows": ["17.5 | 3.81 THz at q = (0.5, 0.5, -0.5) | 14.7", "21.0 | 2.94 THz at q = (0.5, 0.5, -0.5) | 4.6", "24.5 | 3.28i THz at Γ | –", "28.0 | 5.03i THz at Γ | –"]}, "path_PBEsol_strain_percent_and_stress_GPa": "0.0 0.0; 1.4 1.02; 3.5 2.64; 7.0 5.52; 10.5 8.53; 14.0 11.5; 17.5 14.3; 21.0 16.7; 24.5 18.4; 28.0 19.3; 29.4 19.4; 31.5 19.2; 35.0 17.7", "path_RPBE_strain_percent_and_stress_GPa": "0.0 0.0; 1.4 0.97; 3.5 2.5; 7.0 5.17; 10.5 7.9; 14.0 10.5; 17.5 13.0; 21.0 14.9; 24.5 16.3; 28.0 17.1; 31.5 17.1; 33.2 16.9; 35.0 16.5", "at_the_highest_stress_r2SCAN": {"space_group": "C2/m (12)", "stresses_xx_yy_zz_yz_xz_xy_GPa_tension_positive": [0.02, 0.01, 0.01, 0.0, 20.8, 0.0], "bonds_in_the_cell_with_their_lengths_unstrained_and_here_ang": ["2 Al–O: 1.92 to 2.29", "4 Al–O: 1.92 to 2.12", "2 Mg–O: 1.94 to 2.05", "2 Al–O: 1.92 to 2.02", "4 Mg–O: 1.94 to 2.01", "2 Mg–O: 1.94 to 1.89", "4 Al–O: 1.92 to 1.87", "4 Al–O: 1.92 to 1.86", "4 Al–O: 1.92 to 1.85", "4 Al–O: 1.92 to 1.84"], "structure": {"cell_ang": [[2.987, -2.749, 4.804], [2.987, 2.749, 4.804], [-2.057, 0.0, 4.804]], "atoms_ang": ["Mg 0.112 0.000 -0.148", "Mg 0.867 0.000 3.751", "Al 2.448 0.000 9.008", "Al 3.477 0.000 6.606", "Al 0.955 -1.374 6.606", "Al 0.955 1.374 6.606", "O 1.712 0.000 5.613", "O 0.524 0.000 7.770", "O 2.742 1.291 7.734", "O 2.742 -1.291 7.734", "O 4.372 0.000 10.246", "O 3.185 0.000 12.402", "O 2.154 -1.291 10.281", "O 2.154 1.291 10.281"]}}, "gaps_there_on_HSE06's_mesh_eV": {"HSE06": 6.18, "r2SCAN": 5.24}, "run_times": ["r²SCAN relaxation of the crystal, in VASP (14 atoms): 159 s on 32 vCPUs (AMD EPYC).", "r²SCAN relaxations along the path, in VASP (14 atoms): 1,089 s on 32 vCPUs (AMD EPYC).", "HSE06 single point at the peak, in VASP (14 atoms): 331 s on 32 vCPUs (AMD EPYC).", "r²SCAN single point at the peak, in VASP (14 atoms): 30 s on 32 vCPUs (Intel Xeon).", "r²SCAN phonons and stiffness of the unstrained crystal, in VASP (14 atoms): 521 s on 32 vCPUs (AMD EPYC).", "r²SCAN phonons and stiffness of the strained crystal, in VASP, 4 runs (28 atoms): 1,602 to 2,462 s each on 32 vCPUs (AMD EPYC).", "PBEsol relaxation of the crystal, in VASP (14 atoms): 25 s on 32 vCPUs (AMD EPYC).", "PBEsol relaxations along the path, in VASP (14 atoms): 427 s on 32 vCPUs (AMD EPYC).", "RPBE relaxation of the crystal, in VASP (14 atoms): 29 s on 32 vCPUs (Intel Xeon).", "RPBE relaxations along the path, in VASP (14 atoms): 529 s on 32 vCPUs (AMD EPYC)."]}